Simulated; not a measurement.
{"formula": "MgAl4O7", "space_group": "C2/c", "property": "orbital make-up of the electronic states", "method": {"name": "r²SCAN, with Löwdin's projections of the states", "program": "our DFT code", "known_error": "In our tests on 61 crystals, our DFT code and VASP agreed within 0.05 eV on a centre and 1 point on a share nine times in ten, but another choice of orbitals often changes a share by 10 to 60% of itself, and typically moves a centre by 0.1 eV, or by 0.3 for an early metal's d and 0.7 for a metal's p."}, "notes": ["Our DFT code projects the states on free atoms' orbitals, made orthogonal by Löwdin's method, and our own script averages over energy, so counts and shares are approximate.", "A shell's centre is the mean energy of the middle 80% of its filled states, over all its element's atoms, and its marks are the means around their 10% and 90% points. Its count includes its share of the bonds, so a formally empty shell has one too.", "What a shell has below the lowest energy that is counted, as in the 2s bands of N, O and F, is left out, so its count can be short.", "Energies are from the valence-band top, and states are counted down to −12 eV. A shell may have gaps between its marks, so its centre is a mean and needn't be a level. Weight in a distant band can pull a mark far out, and the centre too.", "The shares of the highest filled and the lowest empty state are means over any states that are degenerate with them. Those within 0.3 eV can differ, since a flatter band nearby can outweigh that state.", "The remaining notes are on the crystal's structure and ground state.", "The gap in r²SCAN is typically 20 to 30% too narrow, by our tests."], "caution": "Some of these results are doubtful; see the notes after them.", "structure": {"cell": {"a": 12.331, "b": 8.648, "c": 5.273, "beta": 105.94}, "sites": [["Mg", "4e", 0, 0.2132, 0.25], ["Al", "8f", 0.1203, 0.4377, 0.7106], ["Al", "8f", 0.1509, 0.0832, 0.8284], ["O", "4e", 0, 0.4599, 0.25], ["O", "8f", 0.1067, 0.2442, 0.6259], ["O", "8f", 0.1078, 0.0786, 0.12], ["O", "8f", 0.1988, 0.4428, 0.0522]], "relaxed_in": "r²SCAN", "starting_structure": "a guess, made by putting other elements into another crystal's structure, and relaxing or resizing it with learned potentials"}, "values": {"filled_shells": {"Al 3p": {"electrons_per_atom": 0.7, "centre_eV": -3.37, "lower_mark_eV": -5.0, "upper_mark_eV": -1.5}, "O 2p": {"electrons_per_atom": 5.3, "centre_eV": -2.34, "lower_mark_eV": -4.8, "upper_mark_eV": -0.5}}, "shares_within_0.3_eV_of_the_valence_band_top_percent": {"O 2p": 97, "Al 3p": 2, "the rest": 2}, "shares_within_0.3_eV_of_the_conduction_band_bottom_percent": {"Al 3p": 4, "O 2p": 2, "the rest": 93}, "shares_of_the_highest_filled_state_percent": {"O 2p": 98, "Al 3p": 1, "the rest": 1}, "shares_of_the_lowest_empty_state_percent": {"Al 3p": 1, "the rest": 99}}, "ground_state": {"method": "r²SCAN", "program": "our DFT code", "energy_above_hull_meV_per_atom": 54, "magnetic_order": "none"}, "notes_on_the_results": {"notes": ["The rest of the states lies in shells that aren't named, such as most elements' outer s, or in no orbital, as between the atoms. At the conduction-band bottom it is so large that the named shells are a poor description. Most metals' empty p shells aren't projected on, so their neighbours' counts and shares take in part of that weight."]}, "run_times": {"this_property": ["Our DFT code, r²SCAN single point with density of states (24 atoms, 80 k-points, 704-point k-mesh for the density of states): 28 s on 16 vCPUs (AMD EPYC)."]}}